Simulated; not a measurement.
{"property": "segregation of a dopant, solute or vacancy to a planar fault", "host": "RuAl", "host_structure": "B2", "fault": "top of the slip by [0 0 1] on (1 1 0)", "guest": "Ni on a site of Al", "series": ["Guests on sites of Al at the top of the slip by [0 0 1] on (1 1 0) in B2 RuAl"], "definition": "A segregation energy is that of the cell with the guest at a site, less that with it at the reference, 9.5 Å from the fault's middle. A negative one means that the fault binds the guest. The crystal has slipped by 0.50 of the vector, where its energy is highest, so a negative one lowers the barrier to slip.", "method": "r²SCAN, with plane waves and PAW, in a fixed periodic cell of 120 sites, in which the faults lie 21 Å apart and the guest 8.4 Å from its images. The learned potential PET-MAD, which knows no charge, relaxed 15 starts, with the guest or its neighbours pushed off each site. r²SCAN relaxed every atom, from each ideal site, keeping each start's symmetry, with each atomic plane's centre held sideways. The plane waves faded out smoothly about a cutoff of 480 eV, with Gaussian smearing of 0.2 eV, and energies are taken to zero width. It was relaxed on 3×3×1 k-points, and its energy is on 9×8×3. The DFT code's search for lower electronic states ran on each final structure, on the coarser mesh, and included magnetic ones. PBEsol and RPBE repeated the main sites as single points on r²SCAN's structures, at 360 and 360 eV. The structures were scaled by 0.998 for PBEsol and 1.013 for RPBE, which brings the pure host to that functional's own volume. There is no spin–orbit coupling, and no vibration or temperature. Neighbours are listed out to 3.15 Å, or to 1.22 times the nearest one's distance if that is more. The ideal sites, and any forms of the potential's, were relaxed both from a moment of 2 μB on the guest and from none.", "known_errors": "These segregation energies haven't been checked against measurements. Wider or longer cells, or denser k-meshes, moved the energies of ten substitutional solutes in nonmagnetic elemental metals by 0.005 eV (5%) on average, and at most by 0.02. Larger cells weren't tried in compounds. A search with three times the starts and no symmetry changed one of 13 cases drawn at random, none of them an interstitial, by over 0.01 eV. That was Ni in TiN, by 0.06, which can leave its site in several directions. A metal's expansion is an estimate, corrected by the finer mesh's stress and a guessed stiffness, and can differ by 0.05 Å from its relaxed structure's.", "doubts": ["Some of these results are doubtful; see the notes after them."], "segregation_energy_on_the_site_nearest_the_fault's_middle_eV": {"r2SCAN": 0.619, "PBEsol": 0.601, "RPBE": 0.566}, "agreement": "The methods agree on the sign. They span 0.053, or 9% of their mean size.", "lowest_site_near_the_fault": {"height_ang": -5.3, "segregation_energy_eV": {"r2SCAN": 0.026, "PBEsol": 0.001, "RPBE": 0.002}}, "sites": [{"height_ang": -1.22, "segregation_energy_eV": {"r2SCAN": 0.619, "PBEsol": 0.601, "RPBE": 0.566}, "r2SCAN": {"without_the_guest": {"neighbours_ang": "1 Ru at 2.441, 2 Ru at 2.470, 4 Ru at 2.602, 2 Al at 2.848, 2 Al at 2.983", "bader_charge_e": 1.98, "moment_muB": -0.01}, "neighbours_ang": "1 Ru at 2.407, 2 Ru at 2.468, 4 Ru at 2.580, 2 Al at 2.869, 2 Al at 2.963", "move_off_the_site_ang": 0.03, "bader_charge_e": 0.02, "moment_muB": 0.91, "segregation_on_the_coarser_mesh_eV": 0.618}}, {"height_ang": -3.13, "segregation_energy_eV": {"r2SCAN": 0.085, "PBEsol": -0.005, "RPBE": -0.017}, "r2SCAN": {"without_the_guest": {"neighbours_ang": "4 Ru at 2.584, 2 Ru at 2.595, 2 Ru at 2.675, 2 Al at 2.848, 2 Al at 2.983, 2 Al at 3.021", "bader_charge_e": 2.11, "moment_muB": -0.0}, "neighbours_ang": "4 Ru at 2.557, 2 Ru at 2.575, 2 Ru at 2.638, 2 Al at 2.773, 1 Al at 2.989, 1 Al at 3.001, 2 Al at 3.077", "move_off_the_site_ang": 0.05, "bader_charge_e": 0.03, "moment_muB": 0.09, "segregation_on_the_coarser_mesh_eV": 0.055}}, {"height_ang": -5.3, "segregation_energy_eV": {"r2SCAN": 0.026, "PBEsol": 0.001, "RPBE": 0.002}, "r2SCAN": {"without_the_guest": {"neighbours_ang": "4 Ru at 2.580, 4 Ru at 2.584, 2 Al at 2.957, 2 Al at 2.983, 2 Al at 3.021", "bader_charge_e": 2.12, "moment_muB": 0.0}, "neighbours_ang": "2 Ru at 2.532, 4 Ru at 2.546, 2 Ru at 2.562, 2 Al at 2.954, 1 Al at 2.984, 1 Al at 2.994, 2 Al at 3.032", "move_off_the_site_ang": 0.01, "bader_charge_e": 0.06, "moment_muB": -0.02, "segregation_on_the_coarser_mesh_eV": -0.004}}, {"height_ang": -7.37, "segregation_energy_eV": {"r2SCAN": -0.028}, "r2SCAN": {"without_the_guest": {"neighbours_ang": "6 Ru at 2.585, 2 Ru at 2.592, 2 Al at 2.957, 2 Al at 2.983, 2 Al at 3.002", "bader_charge_e": 2.11, "moment_muB": 0.0}, "neighbours_ang": "6 Ru at 2.546, 2 Ru at 2.554, 2 Al at 2.965, 2 Al at 2.989, 2 Al at 3.006", "move_off_the_site_ang": 0.0, "bader_charge_e": 0.06, "moment_muB": 0.02, "segregation_on_the_coarser_mesh_eV": -0.075}}, {"height_ang": -9.51, "role": "the reference", "stands_at_eV": 0.0, "r2SCAN": {"without_the_guest": {"neighbours_ang": "8 Ru at 2.582, 2 Al at 2.969, 2 Al at 2.983, 2 Al at 3.002", "bader_charge_e": 2.12, "moment_muB": -0.0}, "neighbours_ang": "2 Ru at 2.540, 6 Ru at 2.546, 2 Al at 2.973, 2 Al at 2.989, 2 Al at 3.007", "move_off_the_site_ang": 0.0, "bader_charge_e": 0.06, "moment_muB": 0.02}}], "clean_fault_r2SCAN": {"energy_mJ_per_m2": 1130, "expansion_along_the_normal_ang": 0.31, "volume_for_each_site_ang3": 13.47}, "perfect_crystal_r2SCAN": {"space_group": "Pm-3m (221)", "unstrained_cell_to_which_the_indices_refer": {"a_ang": 2.983, "b_ang": 2.983, "c_ang": 2.983, "alpha": 90.0, "beta": 90.0, "gamma": 90.0}, "bulk_modulus_at_fixed_shape_and_sites_GPa": 220}, "structures_r2SCAN": {"about": "The atoms are those nearest the guest, in Å from it, with z along the fault's normal.", "cell_ang": [[0.0, 8.438, 0.0], [-8.95, 0.0, 0.0], [-1.492, 0.0, 21.407]], "at_a_height_of_-1.22_ang": ["Ni 0.000 0.000 0.000", "Ru 0.000 0.000 2.407", "Ru 1.468 0.000 -1.982", "Ru -1.468 0.000 -1.983", "Ru 1.479 2.098 0.259", "Ru 1.479 -2.098 0.259", "Ru -1.479 2.100 0.259", "Ru -1.479 -2.100 0.259", "Al 0.001 2.112 -1.941", "Al 0.001 -2.112 -1.941", "Al -2.962 0.000 -0.023", "Al 2.965 0.000 -0.024", "Al -1.494 2.117 2.708", "Al -1.494 -2.117 2.708", "Al 1.495 2.118 2.708", "Al 1.495 -2.118 2.708", "Ru 2.973 0.000 2.412", "Ru -2.972 0.000 2.413", "Al 0.001 0.000 -4.115", "Al -2.987 2.108 -1.952", "Al -2.987 -2.108 -1.952", "Al 2.988 2.108 -1.951", "Al 2.988 -2.108 -1.951", "Al 0.001 4.219 -0.020"], "at_the_reference": ["Ni 0.000 0.000 0.000", "Ru 1.474 0.000 2.067", "Ru -1.478 0.000 2.066", "Ru 1.471 2.077 0.016", "Ru 1.471 -2.077 0.016", "Ru -1.472 0.000 -2.076", "Ru -1.473 2.077 0.018", "Ru -1.473 -2.077 0.018", "Ru 1.473 0.000 -2.079", "Al -0.001 2.116 -2.088", "Al -0.001 -2.116 -2.088", "Al 2.987 0.000 -0.006", "Al -2.991 0.000 -0.007", "Al -0.001 2.115 2.137", "Al -0.001 -2.115 2.137", "Al -0.002 0.000 4.195", "Al 2.980 2.107 -2.084", "Al 2.980 -2.107 -2.084", "Al -2.982 2.105 -2.083", "Al -2.982 -2.105 -2.083", "Al -0.001 4.219 -0.006", "Al -0.001 0.000 -4.221", "Al 2.979 2.106 2.128", "Al 2.979 -2.106 2.128", "Al -2.983 2.108 2.129", "Al -2.983 -2.108 2.129"]}, "notes_on_the_results": {"doubts": ["The two farthest sites differ by 0.028 eV, or 5% of the largest energy near the fault, so the reference is that uncertain.", "In PBEsol the largest moments at the main sites are 0, 0, 0 and 0 μB, unlike r²SCAN's, so its energies are of another magnetic state.", "In RPBE the largest moments at the main sites are 0, 0, 0 and 0 μB, unlike r²SCAN's, so its energies are of another magnetic state.", "r²SCAN gave the host's atoms moments of up to 0.68 μB, though it isn't a magnet, and magnetised the fault even without a guest. It tends to overstate metals' magnetism.", "This is the straight path's top. Without a guest, a path that relaxes sideways is 9% lower in r²SCAN."]}, "run_times": ["r²SCAN relaxation of the perfect crystal, in the DFT code (2 atoms): 15 s on 8 vCPUs (AMD EPYC).", "r²SCAN single points of the perfect crystal, in the DFT code (20 atoms): 61 s on 8 vCPUs (AMD EPYC).", "r²SCAN relaxations and single points along a slip, in the DFT code (20 atoms): 681 s on 16 vCPUs (AMD EPYC).", "a search of a guest's sites and forms on the learned potential PET-MAD (120 atoms): 50 s on 16 vCPUs (AMD EPYC).", "r²SCAN runs of the wide cell without a guest, in the DFT code, 2 runs (120 atoms): 295 to 501 s each on 16 vCPUs (Intel Xeon, Intel Xeon Platinum 8488C).", "r²SCAN relaxation and single point of a guest at one site, in the DFT code, 5 runs (120 atoms): 4,939 to 5,937 s each on 32 vCPUs (AMD EPYC 9755, Intel Xeon).", "r²SCAN relaxation and single point of a guest at one site, in the DFT code, 5 runs (120 atoms): 86 to 99 s each on one H100.", "PBEsol search for the perfect crystal's volume, in the DFT code (2 atoms): 6 s on 8 vCPUs (AMD EPYC).", "PBEsol single points on r²SCAN's structures, in the DFT code, 4 runs (120 atoms): 28 to 32 s each on one H100.", "RPBE search for the perfect crystal's volume, in the DFT code (2 atoms): 9 s on 8 vCPUs (AMD EPYC).", "RPBE single points on r²SCAN's structures, in the DFT code, 4 runs (120 atoms): 35 to 49 s each on one H100."]}